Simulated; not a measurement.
{"property": "cleavage with guests", "host": "Mo", "host_structure": "bcc", "plane": "(1 0 0)", "guest": "H between sites", "coverage": "20.14 per nm², which is 2 in 1 of the plane's own cells", "series": ["The cleavage of bcc Mo on (1 0 0), with guests between sites, 2 in 1 cell", "The cleavage of bcc Mo on (1 0 0), with H between sites"], "definition": "The guests lie in an ordered sheet at the cut. The work of separation is the energy to part the crystal at a cut, per unit area, and so is the sum of the two new faces' energies. The rigid one moves the two sides apart with no atom relaxed, and the traction is its slope with the opening. The relaxed work's change for each guest is the guest's energy on the new face less that in the crystal, which is the segregation energy in Rice and Wang's theory of embrittlement. A negative one weakens the crystal. The number of guests is fixed, as in a fast fracture, and every cell is neutral. The relaxed work takes them from their lowest form in the crystal to their lowest on a face, and the rigid one parts the crystal as it has relaxed around them. The rigid values are those of one cut. The cut one layer further along, or one that leaves the guests on the other half, can be weaker. Other defects of the same atoms in the crystal, such as a guest on a host atom's site, with that atom pushed out, weren't searched, and may be lower. The z axis is the plane's normal, so a slab's upper face is (1 0 0).", "method": "r²SCAN in VASP 6.6.1 (a patched build), on 10 sites that are 15.8 Å thick, in a cell of 3.15 × 3.15 Å, with about 12.5 Å of vacuum once they're apart. The learned potential PET-MAD ranked the plane's cuts, of which r²SCAN's lowest was taken, and searched the clean faces for a reconstruction in this cell. It then relaxed the guest from a grid over the faces and from just under them, with the second on either face or in a molecule, and from the crystal's empty spheres near the cut, in 322 relaxations. r²SCAN relaxed the lowest forms, and every value and structure here is DFT's. In the crystal the plane's lattice and the cell's lean were held, and its height relaxed on the coarser mesh, so the traction at no opening isn't quite zero. The guest was given no moment of its own in its relaxations. In the guest's relaxations, the host's own atoms were given moments only on a face whose clean form has some. Proposed forms in which a layer peels off, or a whole dense plane of a clean face slides onto other sites, were left out, since in a metastable crystal they begin another phase. The slab's middle, with 2 of its atoms, was held as in the crystal. The rest was relaxed on 72 k-points, and the energy is on 196 k-points, with Methfessel–Paxton smearing of 0.16 eV and, where its faces differ, a dipole correction. A relaxation had that only if the slab has a gap and its two vacuum levels differ by over 1 eV. The closed cell has the same points in the plane, and its cut was opened by lengthening its third vector, with fewer points along that as it opens, which can move the curve's tail by up to 3% of the work. All values are from plane waves to 600 eV and the PAW datasets Mo_sv_GW and H_GW. Stresses were corrected for the basis's Pulay stress. Moments, parallel on each face, were tried on any d elements among the atoms that lose bonds. A magnetic state is given if it's over 4 meV lower, so where moments are just setting in, a traction can be too high by a few per cent of the peak. PBEsol, RPBE and r²SCAN+rVV10 repeated the key energies, and the traction at r²SCAN's peak, as single points on its structures, strained to their own lattices, but for r²SCAN+rVV10, which is on r²SCAN's. The other functionals had the starting moments of r²SCAN's magnetic states, and tried no others. Bader's charges are from critic2. Neighbours are listed out to 3.33 Å, or to 1.22 times the nearest one's distance if that is more, and gaps are those on the k-mesh. There is no spin–orbit coupling, zero-point motion or temperature.", "known_errors": "On the cases calculated so far, the main method passed its check against published measurements, most of them taken from abstracts or at second hand: against hydrogen's measured heats of adsorption on metals, less those of solution, the sign was right in 16 of 16. The size was off by 27% (0.19 eV) at the median of 16, and typically 1.3 times the measured one, and the order was right in 96% of the pairs whose measurements differ by over 30%. In a few tests, a finer k-mesh, a thicker slab or single points in a second code, our DFT code, moved a guest's change in the relaxed work by about 0.01 eV, or under 1% of its cell's work. A harder search of 9 random cases moved none by over 0.01 eV. Those forms are included, but a face, or a guest on a site, may have a lower one too. The changes in the rigid work and the traction depend far more on the guest's form, and on how it lies to the cut: with N in AlN, two equally low forms give the first as 0.0 and −1.0 eV. ", "doubts": ["Some of these results are doubtful; see the notes after them."], "change_in_the_relaxed_work_eV_per_guest": {"r2SCAN": -0.97, "PBEsol": -0.87, "RPBE": -0.9, "r2SCAN+rVV10": -0.98}, "agreement_on_that_change": "The methods agree on the sign. They span 0.11 eV, or 12% of their mean size.", "change_in_the_relaxed_work_percent": {"r2SCAN": -44.7, "PBEsol": -40.1, "RPBE": -47.2, "r2SCAN+rVV10": -41.4}, "change_in_the_rigid_work_eV_per_guest": {"r2SCAN": -1.1, "PBEsol": -1.01, "RPBE": -1.03, "r2SCAN+rVV10": -1.11}, "change_in_the_peak_traction_percent": {"r2SCAN": -31.0, "PBEsol": -24.1, "RPBE": -28.5, "r2SCAN+rVV10": -30.0}, "agreement_on_the_traction's_change": "The methods agree on the sign. They span 6.9 percentage points, or 24% of their mean size.", "relaxed_work_of_separation_J_per_m2": {"with_guests": {"r2SCAN": 3.86, "PBEsol": 4.27, "RPBE": 3.19, "r2SCAN+rVV10": 4.48}, "clean": {"r2SCAN": 6.98, "PBEsol": 7.13, "RPBE": 6.04, "r2SCAN+rVV10": 7.66}}, "peak_traction_GPa": {"with_guests": {"r2SCAN": 29.6, "PBEsol": 32.0, "RPBE": 26.5, "r2SCAN+rVV10": 31.2}, "clean": {"r2SCAN": 42.9, "PBEsol": 42.2, "RPBE": 37.1, "r2SCAN+rVV10": 44.6}}, "cut": {"bonds_broken_in_the_cell": "4 Mo–Mo of 2.73 Å, 2 Mo–Mo of 3.15 Å", "outermost_atoms": "1 Mo on both faces", "gap_between_its_atomic_planes_ang": 1.58}, "perfect_crystal_r2SCAN": {"space_group": "Im-3m (229)", "conventional_cell_to_which_the_indices_refer": {"a_ang": 3.151}, "atoms": [{"element": "Mo", "neighbours_ang": "8 Mo at 2.729, 6 Mo at 3.151", "bader_charge_e": 0.0}]}, "guest_in_the_crystal_r2SCAN": {"guests": [{"distance_from_the_cut's_middle_ang": 0.0, "neighbours_ang": "4 Mo at 1.959, 4 H at 2.228, 4 Mo at 3.126, 4 H at 3.151", "bader_charge_e": -0.5}, {"distance_from_the_cut's_middle_ang": 0.0, "neighbours_ang": "4 Mo at 1.959, 4 H at 2.228, 4 Mo at 3.126, 4 H at 3.151", "bader_charge_e": -0.5}], "expansion_along_the_normal_on_the_coarser_mesh_ang": 0.68, "that_on_the_finer_mesh_estimated_from_its_remaining_stress_ang": 0.64, "starts_on_the_coarser_mesh": [{"start": "one of the search's", "ended": "as the one given"}, {"start": "one of the search's", "energy_eV": 0.35, "guests": [{"distance_from_the_cut's_middle_ang": 0.8, "neighbours_ang": "1 Mo at 1.930, 1 Mo at 1.940, 2 Mo at 1.987, 1 H at 2.371, 2 Mo at 2.549, 2 H at 2.786, 5 H at 3.151"}, {"distance_from_the_cut's_middle_ang": 0.8, "neighbours_ang": "1 Mo at 1.930, 1 Mo at 1.940, 2 Mo at 1.987, 1 H at 2.371, 2 Mo at 2.549, 2 H at 2.786, 5 H at 3.151"}]}, {"start": "a shake of the best", "energy_eV": 0.0}], "structure": {"cell_ang": [[3.151, 0.0, 0.0], [0.0, 3.151, 0.0], [0.0, 0.0, 16.433]], "atoms_ang": ["Mo 1.714 -1.595 1.189", "Mo 3.290 -3.171 2.725", "Mo 4.866 -4.747 4.319", "Mo 6.441 -6.322 5.842", "Mo 8.017 -7.898 7.472", "Mo 9.593 -9.474 9.012", "Mo 11.168 -11.050 10.642", "Mo 12.744 -12.625 12.165", "Mo 14.320 -14.201 13.758", "Mo 15.896 -15.777 15.295", "H 4.866 -6.322 16.459", "H 12.744 -14.201 0.025"]}}, "guest_on_a_face_r2SCAN": {"guests": [{"face": "upper", "height_over_the_host's_outermost_atom_ang": 1.04, "neighbours_ang": "2 Mo at 1.889, 1 Mo at 2.955, 1 Mo at 2.966, 4 H at 3.151", "bader_charge_e": -0.46}, {"face": "lower", "height_over_the_host's_outermost_atom_ang": 1.04, "neighbours_ang": "2 Mo at 1.889, 1 Mo at 2.955, 1 Mo at 2.966, 4 H at 3.151", "bader_charge_e": -0.46}], "work_function_eV": 4.79, "starts_on_the_coarser_mesh": [{"start": "one of the search's", "energy_eV": 0.06, "guests": [{"face": "upper", "height_over_the_host's_outermost_atom_ang": 0.98, "neighbours_ang": "2 Mo at 1.854, 4 H at 2.228, 2 Mo at 3.001, 4 H at 3.151"}, {"face": "upper", "height_over_the_host's_outermost_atom_ang": 0.98, "neighbours_ang": "2 Mo at 1.854, 4 H at 2.228, 2 Mo at 3.001, 4 H at 3.151"}]}, {"start": "one of the search's", "ended": "as the one given"}, {"start": "one of the search's", "energy_eV": 0.11, "guests": [{"face": "upper", "height_over_the_host's_outermost_atom_ang": 0.56, "neighbours_ang": "1 Mo at 2.004, 2 Mo at 2.021, 2 Mo at 2.620, 4 H at 3.151"}, {"face": "lower", "height_over_the_host's_outermost_atom_ang": 1.05, "neighbours_ang": "2 Mo at 1.895, 2 Mo at 2.963, 4 H at 3.151"}]}, {"start": "a shake of the best", "energy_eV": 0.0}], "structure": {"cell_ang": [[3.151, 0.0, 0.0], [0.0, 3.151, 0.0], [0.0, 0.0, 26.7]], "atoms_ang": ["Mo 1.575 -1.576 6.351", "Mo 3.150 -3.150 7.815", "Mo 4.726 -4.726 9.409", "Mo 6.302 -6.301 10.955", "Mo 7.878 -7.877 12.552", "Mo 9.453 -9.453 14.128", "Mo 11.029 -11.029 15.725", "Mo 12.605 -12.604 17.271", "Mo 14.180 -14.180 18.865", "Mo 15.756 -15.754 20.329", "H 1.575 3.163 21.372", "H 3.150 1.567 5.308"]}}, "clean_slab_r2SCAN": {"work_function_eV": 3.76, "largest_move_from_the_crystal's_sites_ang": 0.16}, "rigid_opening_with_guests_r2SCAN": {"columns": ["opening_ang", "energy_J_per_m2", "traction_GPa"], "rows": ["0 | 0.0 | -0.3", "0.25 | 0.24 | 19.4", "0.45 | 0.716 | 27.4", "0.65 | 1.297 | 29.6", "0.9 | 2.014 | 27.0", "1.4 | 3.106 | 16.2", "2.2 | 3.789 | 3.7", "apart | 4.032 | –"]}, "rigid_opening_clean_r2SCAN": {"columns": ["opening_ang", "energy_J_per_m2", "traction_GPa", "largest_moment_muB"], "rows": ["0 | 0.0 | -0.47 | –", "0.25 | 0.417 | 31.0 | –", "0.45 | 1.152 | 40.9 | –", "0.65 | 2.0 | 42.9 | –", "0.9 | 3.051 | 40.6 | –", "1.4 | 4.79 | 29.3 | –", "2.2 | 6.39 | 12.4 | 0.62", "apart | 7.572 | – | 0.74"]}, "notes_on_the_results": {"doubts": ["From either of two starts, a single point for PBEsol's value kept under half the moments of the state that it repeats, so it may be another magnetic state's.", "From either of two starts, a single point for RPBE's value kept under half the moments of the state that it repeats, so it may be another magnetic state's.", "The clean slab's relaxation reaches its held middle, whose bonds changed by up to 0.9% and whose forces reach 0.5 eV/Å. So a thicker slab may give a lower work.", "r²SCAN gave the host's atoms at the faces moments of up to 0.74 μB, though the crystal isn't a magnet. It tends to overstate metals' magnetism."]}, "run_times": ["r²SCAN relaxation of the crystal, in VASP (1 atoms): 178 s on 16 vCPUs (AMD EPYC).", "a search of cuts and their faces on the learned potential PET-MAD (10 atoms): 68 s on 16 vCPUs (Intel Xeon).", "r²SCAN relaxation of a slab, in VASP, 5 runs (10 to 12 atoms): 165 to 785 s each on 16 vCPUs (AMD EPYC, Intel Xeon).", "r²SCAN trial of moments, in VASP (10 atoms): 2,384 s on 16 vCPUs (AMD EPYC).", "r²SCAN relaxation of a slab, from a shake, in VASP, 2 runs (10 to 12 atoms): 1,091 to 1,431 s each on 16 vCPUs (AMD EPYC).", "a search of faces in a wider cell on the learned potential PET-MAD (10 atoms): 59 s on 16 vCPUs (AMD EPYC).", "a search of a guest's sites on the learned potential PET-MAD (10 atoms): 73 s on 16 vCPUs (AMD EPYC).", "r²SCAN single point of the closed cell, in VASP, 3 runs (10 to 12 atoms): 101 to 287 s each on 16 vCPUs (AMD EPYC).", "r²SCAN single point of a slab, in VASP, 4 runs (10 to 12 atoms): 327 to 5,755 s each on 16 vCPUs (AMD EPYC, Intel Xeon).", "r²SCAN single point of a partly opened cut, in VASP, 12 runs (10 to 12 atoms): 236 to 2,117 s each on 16 vCPUs (AMD EPYC, Intel Xeon).", "PBEsol relaxation of the crystal, in VASP (1 atoms): 78 s on 16 vCPUs (AMD EPYC).", "PBEsol single point of the closed cell, in VASP, 2 runs (10 to 12 atoms): 113 to 143 s each on 16 vCPUs (AMD EPYC).", "PBEsol single point of a slab, in VASP, 5 runs (10 to 12 atoms): 156 to 385 s each on 16 vCPUs (AMD EPYC, Intel Xeon).", "PBEsol single point of a partly opened cut, in VASP, 2 runs (10 to 12 atoms): 126 to 253 s each on 16 vCPUs (AMD EPYC, Intel Xeon).", "RPBE relaxation of the crystal, in VASP (1 atoms): 36 s on 16 vCPUs (AMD EPYC).", "RPBE single point of the closed cell, in VASP, 2 runs (10 to 12 atoms): 129 to 148 s each on 16 vCPUs (AMD EPYC).", "RPBE single point of a slab, in VASP, 5 runs (10 to 12 atoms): 203 to 592 s each on 16 vCPUs (AMD EPYC, Intel Xeon).", "RPBE single point of a partly opened cut, in VASP, 2 runs (10 to 12 atoms): 172 to 340 s each on 16 vCPUs (AMD EPYC).", "r²SCAN+rVV10 single point of the closed cell, in VASP, 2 runs (10 to 12 atoms): 214 to 298 s each on 16 vCPUs (AMD EPYC).", "r²SCAN+rVV10 single point of a slab, in VASP, 4 runs (10 to 12 atoms): 437 to 1,014 s each on 16 vCPUs (AMD EPYC).", "r²SCAN+rVV10 single point of a partly opened cut, in VASP, 2 runs (10 to 12 atoms): 219 to 415 s each on 16 vCPUs (Intel Xeon).", "a search of a guest's sites in the crystal on the learned potential PET-MAD (10 atoms): 64 s on 16 vCPUs (Intel Xeon).", "r²SCAN relaxation of the crystal with its guest, in VASP, 2 runs (12 atoms): 410 to 2,142 s each on 16 vCPUs (AMD EPYC).", "r²SCAN relaxation of the crystal with its guest, from a shake, in VASP (12 atoms): 1,790 s on 16 vCPUs (AMD EPYC)."]}